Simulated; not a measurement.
{"property": "how strain changes a point defect's energies", "host": "polar orthorhombic HfO2", "formula": "HfO2", "defect": "Al on a site of Hf paired with Y on a site of Hf", "symbol": "Al_Hf–Y_Hf", "method": "Plane-wave PAW DFT, in a supercell of 144 sites with one k-point away from Γ, Gaussian smearing of 0.01 eV and no symmetry, at 0 K and without vibrations, dispersion or spin–orbit coupling. Each charge starts from its own lowest site, structure and spin, which a search of many sites, rebonded shapes and random moves had found in r²SCAN and HSE06, without strain and with an older build. HSE06 relaxed the atoms to 0.005 eV/Å without strain, and to 0.01 at each strain of the series. DD-r²SCAN and r²SCAN each moved the atoms again, without strain. Each method has its own lattice and elastic constants, and its cutoff's middle is 510 eV in HSE06, 570 eV in DD-r²SCAN and 570 eV in r²SCAN. DD-r²SCAN is a dielectric-dependent global hybrid on r²SCAN, whose 21.2% of exact exchange is the inverse of r²SCAN's optical permittivity. Each relaxed cell was searched for lower electronic states. A strained one starts from the unstrained structure and magnetic order, so another form may come lower under strain. Dipoles come from the stress less the perfect supercell's, averaged over the defect's own symmetry. Charged formation energies have Kumagai and Oba's correction, with r²SCAN's static permittivity and its slope in the strain. Their dipoles take the band edge's own slope, in place of the program's estimated offset.", "known_error": "Against measurements, and as a share of their mean size, HSE06 missed the volumes of 12 dopants in Si, Ge, GaAs and diamond by 20% on average, the pressure shifts of 16 levels in Si, Ge, GaAs and InP by 19%, and the traceless dipoles of 6 defects in Si and diamond by 26%, with every clear sign right. Most of those levels' shifts are largely the band's own. No other host was checked, and so no oxide or nitride.", "definitions": "Strain and stress are positive in tension. The conventional cell's a lies along x and its b in the plane of x and y, and tensors are listed as xx, yy, zz, yz, xz and xy. The elastic dipole is minus the formation energy's slope in the strain, with the atoms' chemical potentials fixed. The relaxation volume is that energy's slope in the pressure, where 1 Å³ is 6.24 meV/GPa. It's the crystal's change of volume at a fixed number of sites. An atom's listed neighbours are only its nearest, and may leave out bonds that are over about a tenth longer. A charged defect's values depend on where its electrons go, and have the Fermi level tied to the valence band's top unless they name the conduction band. Where a strain splits either edge, dipoles and slopes take its mean, while the series takes the highest valence state and the lowest conduction one. Under biaxial strain the crystal is a film on the named plane with a free face, and under uniaxial stress a bar along the named direction with free sides, both by linear elasticity. The values hold only for the printed form and its copies under the host's symmetry. Any form on an unlike site or along an unlike bond wasn't strained, though it can lie close in energy and have slopes of the other sign.", "notes": ["By the search it can also take the charge +1 and +2, at which it wasn't strained.", "At a biaxial strain of +1% in HSE06, the charge -2 may have changed its form, as an atom moved 0.36 Å.", "At a biaxial strain of +2% in HSE06, the charge -2 may have changed its form, as an atom moved 0.46 Å."], "host_crystal": {"space_group": "Pca2_1", "a_b_c_Å": {"HSE06": [5.245, 5.034, 5.061], "DD-r²SCAN": [5.226, 5.017, 5.043], "r²SCAN": [5.246, 5.03, 5.059]}, "volume_per_atom_Å3": {"HSE06": 11.14, "DD-r²SCAN": 11.02, "r²SCAN": 11.12}, "bulk_modulus_GPa": {"HSE06": 222, "DD-r²SCAN": 235, "r²SCAN": 223}, "elastic_constants_in_HSE06_GPa": {"C11": 384, "C12": 146, "C13": 108, "C22": 425, "C23": 134, "C33": 416, "C44": 100, "C55": 93, "C66": 137}, "band_gap_eV": {"HSE06": 6.09, "DD-r²SCAN": 6.9, "r²SCAN": 4.94}, "gap_under_pressure_meV_per_GPa": {"HSE06": 8.8, "DD-r²SCAN": 11.3, "r²SCAN": 11.1}, "dipole_to_add_per_unit_charge_for_the_conduction_band_in_HSE06_eV": [-0.1, 2.9, 3.4, 0.0, 0.0, 0.0]}, "states": [{"charge": 0, "net_spin_μB": 0, "structure_in_HSE06": {"point_group_within_0.1_Å": "1", "in_words": "One Y has 7 O at 2.17 to 2.39 Å, and lies on a site of Hf, which in the perfect crystal has 7 neighbours at a mean 2.15 Å. One Al has 6 O at 1.83 to 2.09 Å, and lies 0.46 Å from a site of Hf, which in the perfect crystal has 7 neighbours at a mean 2.15 Å. The host's other largest moves are O by 0.89 Å and O by 0.42 Å.", "nearest_atoms_Å": ["Al -1.05 -0.12 1.43", "Y 1.05 0.12 -1.43", "O -2.50 -0.88 2.24", "O 0.06 -1.25 2.42", "O -1.31 1.41 0.35", "O -0.70 1.03 2.95", "O -0.29 -1.21 -0.01", "O 0.15 1.29 0.45", "O 1.96 1.90 -2.26", "O 2.47 -0.95 -0.12", "O -0.70 1.19 -2.34", "O -0.07 -1.33 -2.73", "O 2.68 -0.95 -2.75"]}, "Bader_charges_and_volumes_in_HSE06": "Y +2.28 e and 11.5 Å³; Al +2.59 e and 3.4 Å³; the perfect host's Hf +2.78 e and 9.7 Å³; the perfect host's O -1.39 e and 11.9 Å³", "elastic_dipole_eV": {"HSE06": [4.9, 11.0, 12.4, -0.2, -0.1, -1.1], "DD-r²SCAN": [4.7, 11.4, 13.1, -0.3, 0.0, -1.1], "r²SCAN": [4.8, 11.5, 12.9, -0.4, 0.0, -1.0]}, "relaxation_volume_Å3": {"HSE06": 6.7, "DD-r²SCAN": 6.6, "r²SCAN": 6.9}, "slopes_of_the_formation_energy": {"meV_per_%_of_biaxial_strain": {"(0 0 1)": {"HSE06": -87, "DD-r²SCAN": -83, "r²SCAN": -85}}, "meV_per_%_of_strain_under_uniaxial_stress": {"[1 0 0]": {"HSE06": 3, "DD-r²SCAN": 11, "r²SCAN": 9}}}}, {"charge": -2, "net_spin_μB": 0, "structure_in_HSE06": {"point_group_within_0.1_Å": "1", "in_words": "One Y has 7 O at 2.13 to 2.41 Å, and lies 0.15 Å from a site of Hf, which in the perfect crystal has 7 neighbours at a mean 2.15 Å. One Al has 5 O at 1.83 to 2.04 Å, and lies 0.43 Å from a site of Hf, which in the perfect crystal has 7 neighbours at a mean 2.15 Å. The host's other largest moves are O by 0.31 Å.", "nearest_atoms_Å": ["Al 0.20 -1.18 1.39", "Y -0.19 1.18 -1.39", "O -0.79 0.14 0.60", "O 0.63 -0.39 2.98", "O -1.22 -2.28 2.20", "O 1.73 -0.44 0.39", "O 1.31 -2.65 2.25", "O 0.69 -0.53 -2.31", "O 1.23 2.33 -0.15", "O -2.05 0.22 -2.25", "O -1.50 2.63 -0.15", "O -1.34 2.69 -2.77", "O 1.40 2.34 -2.77"]}, "Bader_charges_and_volumes_in_HSE06": "Y +2.27 e and 11.5 Å³; Al +2.58 e and 3.7 Å³", "elastic_dipole_eV": {"HSE06": [2.8, 7.6, 9.7, 7.1, 2.7, 0.4], "DD-r²SCAN": [3.4, 8.2, 10.3, 7.4, 2.7, 0.1], "r²SCAN": [3.3, 7.9, 10.1, 6.9, 2.7, 0.3]}, "relaxation_volume_Å3": {"HSE06": 4.8, "DD-r²SCAN": 5.0, "r²SCAN": 5.1}, "relaxation_volume_with_the_Fermi_level_at_the_conduction_band_Å3": {"HSE06": 1.9, "DD-r²SCAN": 1.3, "r²SCAN": 1.5}, "slopes_of_the_formation_energy": {"meV_per_%_of_biaxial_strain": {"(0 0 1)": {"HSE06": -48, "DD-r²SCAN": -54, "r²SCAN": -52}}, "meV_per_%_of_strain_under_uniaxial_stress": {"[1 0 0]": {"HSE06": 10, "DD-r²SCAN": 10, "r²SCAN": 8}}}}], "levels": [{"transition": "(0/-2)", "notes": ["These charges' lowest forms are different centres, on unlike sites, along unlike axes or with their parts exchanged. So this level and its shifts hold only if the defect can move from one to the other."], "above_the_valence_band_eV": {"HSE06": 1.48, "DD-r²SCAN": 1.77, "r²SCAN": 0.6}, "growth_of_its_distance_from_the_valence_band_meV_per_GPa": {"HSE06": -6, "DD-r²SCAN": -5, "r²SCAN": -6}, "growth_of_its_distance_from_the_conduction_band_meV_per_GPa": {"HSE06": 15, "DD-r²SCAN": 16, "r²SCAN": 17}}], "agreement_of_the_methods": "Each of the defect's volumes and slopes has 3 methods. Of the 9 that aren't close to zero, they agree on every sign, and their range is a median 12% of the largest size. They agree on the order of the charges' volumes.", "series_in_HSE06": {"hydrostatic_pressure": {"volume_change_%": [-1.5, 0.0, 1.5], "pressure_GPa": [3.48, 0.0, -3.15], "band_gap_eV": [6.121, 6.085, 6.062], "charge_0": {"change_in_formation_energy_meV": [134, 0, -142], "mean_distance_from_Y_to_its_7_nearest_O_Å": [2.27, 2.282, 2.293], "mean_distance_from_Al_to_its_5_nearest_O_Å": [1.894, 1.897, 1.9]}, "charge_-2": {"change_in_formation_energy_meV": [100, 0, -99], "mean_distance_from_Y_to_its_6_nearest_O_Å": [2.254, 2.264, 2.274], "mean_distance_from_Al_to_its_5_nearest_O_Å": [1.918, 1.926, 1.934]}, "(0/-2)_between_different_centres_above_the_valence_band_eV": [1.467, 1.484, 1.505]}, "biaxial_strain_on_(0 0 1)": {"strain_%": [-2.0, -1.0, 0.0, 1.0, 2.0], "stress_GPa": [-10.51, -5.04, 0.0, 4.52, 8.34], "volume_change_per_unit_strain": 1.42, "band_gap_eV": [6.093, 6.098, 6.085, 6.081, 6.102], "rise_of_the_valence_top_beyond_its_mean_slope_meV": [17, -2, 0, -3, -18], "charge_0": {"change_in_formation_energy_meV": [113, 72, 0, -100, -221], "mean_distance_from_Y_to_its_7_nearest_O_Å": [2.263, 2.272, 2.282, 2.292, 2.302], "mean_distance_from_Al_to_its_5_nearest_O_Å": [1.896, 1.897, 1.897, 1.897, 1.897]}, "charge_-2": {"change_in_formation_energy_meV": [12, 40, 0, -66, -192], "mean_distance_from_Y_to_its_6_nearest_O_Å": [2.248, 2.257, 2.264, 2.269, 2.276], "mean_distance_from_Al_to_its_5_nearest_O_Å": [1.903, 1.914, 1.926, 1.984, 2.009]}, "(0/-2)_between_different_centres_above_the_valence_band_eV": [1.433, 1.468, 1.484, 1.5, 1.498]}, "uniaxial_stress_along_[1 0 0]": {"strain_%": [-1.0, 0.0, 1.0], "stress_GPa": [-3.36, 0.0, 3.11], "volume_change_per_unit_strain": 0.54, "band_gap_eV": [6.071, 6.085, 6.102], "charge_0": {"change_in_formation_energy_meV": [-10, 0, -3], "mean_distance_from_Y_to_its_7_nearest_O_Å": [2.279, 2.282, 2.285], "mean_distance_from_Al_to_its_5_nearest_O_Å": [1.899, 1.897, 1.895]}, "charge_-2": {"change_in_formation_energy_meV": [-14, 0, 5], "mean_distance_from_Y_to_its_6_nearest_O_Å": [2.263, 2.264, 2.265], "mean_distance_from_Al_to_its_5_nearest_O_Å": [1.922, 1.926, 1.933]}, "(0/-2)_between_different_centres_above_the_valence_band_eV": [1.482, 1.484, 1.488]}}, "run_times": ["HSE06 relaxation and search for lower states of the perfect supercell, in the DFT code (144 atoms): 43 s on one H200.", "HSE06 relaxation and search for lower states, in the DFT code, 2 runs (144 atoms): 41 to 42 s each on one H100.", "HSE06 relaxations and searches for lower states under strain of the perfect supercell, in the DFT code, 3 runs (144 atoms): 71 to 142 s each on one H200.", "HSE06 relaxations and searches for lower states under strain, in the DFT code, 2 runs (144 atoms): 278 to 290 s each on one H100.", "DD-r²SCAN relaxation and search for lower states of the perfect supercell, in the DFT code (144 atoms): 57 s on one H100.", "DD-r²SCAN relaxation and search for lower states, in the DFT code, 2 runs (144 atoms): 55 to 80 s each on one H100.", "r²SCAN relaxation and search for lower states of the perfect supercell, in the DFT code (144 atoms): 171 s on 16 vCPUs (AMD EPYC).", "r²SCAN relaxation and search for lower states, in the DFT code, 2 runs (144 atoms): 262 to 295 s each on 16 vCPUs (AMD EPYC 9755)."]}